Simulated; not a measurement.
{"property": "segregation of a dopant, solute or vacancy to a planar fault", "host": "AlN", "host_structure": "wurtzite", "fault": "I1 stacking fault on (0 0 0 1)", "guest": "Se on a site of N, at a charge of +1", "series": ["Guests on sites of N at the I1 stacking fault on (0 0 0 1) in wurtzite AlN"], "definition": "A segregation energy is that of the cell with the guest at a site, less that with it at the reference, 13.4 Å from the fault's middle. A negative one means that the fault binds the guest. The cell has a uniform background of opposite charge, and no free carriers. The record is for this charge alone, which needn't be the stable one. The fault is polar: in r²SCAN an electron's potential energy steps by −0.291 eV across it, as the height rises towards the cation face. So a positive guest lies 0.291 eV higher anywhere above the fault, until free carriers screen the step. Its energies are shifted to count from the crystal on the other side, with the repeated cell's own field taken out. Every method takes r²SCAN's step, so they agree more than they otherwise would.", "method": "r²SCAN, with plane waves and PAW, in a fixed periodic cell of 264 sites, in which the faults lie 27 Å apart and the guest 10.8 Å from its images. The learned potential PET-MAD, which knows no charge, relaxed 24 starts, with the guest or its neighbours pushed off each site. r²SCAN relaxed every atom, from each ideal site, shaken and without symmetry. The plane waves faded out smoothly about a cutoff of 510 eV, with Gaussian smearing of 0.01 eV, and energies are taken to zero width. The k-mesh was 2×2×1, shifted off Γ. The DFT code's search for lower electronic states ran on each final structure, and included magnetic ones. HSE06 and PBEsol repeated the main sites as single points on r²SCAN's structures, at 480 and 480 eV. The structures were scaled by 1.002 for PBEsol, which brings the pure host to that functional's own volume. There is no spin–orbit coupling, and no vibration or temperature. Neighbours are listed out to 2.30 Å, or to 1.22 times the nearest one's distance if that is more.", "known_errors": "No segregation energy has been checked against a measurement. Wider or longer cells moved ten guests' energies by 0.003 eV (3%) on average, and at most by 0.019. A search with about three times the starts, and harder shakes, changed one of 32 cases drawn at random by over 0.01 eV: an interstitial H, by 0.08. None of those guests had a lone pair.", "segregation_energy_on_the_site_nearest_the_fault's_middle_eV": {"r2SCAN": -0.031, "HSE06": -0.041, "PBEsol": -0.016}, "agreement": "The methods agree on the sign. They span 0.025, or 85% of their mean size.", "lowest_site_near_the_fault": {"height_ang": -1.55, "segregation_energy_eV": {"r2SCAN": -0.04, "HSE06": -0.043, "PBEsol": -0.029}}, "sites": [{"height_ang": 0.95, "segregation_energy_eV": {"r2SCAN": -0.031, "HSE06": -0.041, "PBEsol": -0.016}, "r2SCAN": {"without_the_guest": {"stacking": "cubic", "neighbours_ang": "3 Al at 1.893, 1 Al at 1.911", "bader_charge_e": -2.5}, "neighbours_ang": "3 Al at 2.279, 1 Al at 2.351", "move_off_the_site_ang": 0.13, "bader_charge_e": -1.68, "gap_on_a_mesh_that_misses_the_band_edges_eV": 4.64}}, {"height_ang": -1.55, "segregation_energy_eV": {"r2SCAN": -0.04, "HSE06": -0.043, "PBEsol": -0.029}, "r2SCAN": {"without_the_guest": {"stacking": "hexagonal", "neighbours_ang": "3 Al at 1.889, 1 Al at 1.899", "bader_charge_e": -2.5}, "neighbours_ang": "3 Al at 2.272, 1 Al at 2.347", "move_off_the_site_ang": 0.09, "bader_charge_e": -1.68, "gap_on_a_mesh_that_misses_the_band_edges_eV": 4.56}}, {"height_ang": 3.45, "segregation_energy_eV": {"r2SCAN": 0.445}, "r2SCAN": {"without_the_guest": {"stacking": "hexagonal", "neighbours_ang": "3 Al at 1.889, 1 Al at 1.898", "bader_charge_e": -2.5}, "neighbours_ang": "3 Al at 2.273, 1 Al at 2.293", "move_off_the_site_ang": 0.04, "bader_charge_e": -1.7, "gap_on_a_mesh_that_misses_the_band_edges_eV": 4.77}}, {"height_ang": -4.04, "segregation_energy_eV": {"r2SCAN": 0.004}, "r2SCAN": {"without_the_guest": {"stacking": "hexagonal", "neighbours_ang": "3 Al at 1.889, 1 Al at 1.898", "bader_charge_e": -2.5}, "neighbours_ang": "3 Al at 2.276, 1 Al at 2.345", "move_off_the_site_ang": 0.11, "bader_charge_e": -1.69, "gap_on_a_mesh_that_misses_the_band_edges_eV": 5.01}}, {"height_ang": -11.52, "segregation_energy_eV": {"r2SCAN": -0.001}, "r2SCAN": {"without_the_guest": {"stacking": "hexagonal", "neighbours_ang": "3 Al at 1.889, 1 Al at 1.898", "bader_charge_e": -2.5}, "neighbours_ang": "3 Al at 2.276, 1 Al at 2.345", "move_off_the_site_ang": 0.11, "bader_charge_e": -1.69, "gap_on_a_mesh_that_misses_the_band_edges_eV": 5.18}}, {"height_ang": 13.41, "role": "the reference", "stands_at_eV": 0.292, "r2SCAN": {"without_the_guest": {"stacking": "hexagonal", "neighbours_ang": "3 Al at 1.889, 1 Al at 1.898", "bader_charge_e": -2.5}, "neighbours_ang": "3 Al at 2.276, 1 Al at 2.345", "move_off_the_site_ang": 0.11, "bader_charge_e": -1.69, "gap_on_a_mesh_that_misses_the_band_edges_eV": 5.12}}], "clean_fault_r2SCAN": {"energy_mJ_per_m2": 105, "expansion_along_the_normal_ang": 0.036, "volume_for_each_site_ang3": 10.42}, "perfect_crystal_r2SCAN": {"space_group": "P6_3mc (186)", "unstrained_cell_to_which_the_indices_refer": {"a_ang": 3.107, "b_ang": 3.107, "c_ang": 4.979, "alpha": 90.0, "beta": 90.0, "gamma": 120.0}, "bulk_modulus_at_fixed_shape_and_sites_GPa": 211, "unstrained_gap_eV": 4.91}, "structures_r2SCAN": {"about": "The atoms are those nearest the guest, in Å from it, with z along the fault's normal.", "cell_ang": [[9.321, -5.382, 0.0], [0.0, 10.763, 0.0], [-1.554, 0.897, 27.42]], "at_a_height_of_0.95_ang": ["Se 0.000 0.000 0.000", "Al -1.836 1.060 0.836", "Al 1.836 1.060 0.836", "Al 0.000 -2.121 0.836", "Al 0.000 0.000 -2.351", "N 0.000 1.856 -2.471", "N -1.607 -0.928 -2.471", "N 1.607 -0.928 -2.471", "N 1.591 2.751 0.119", "N 3.178 0.002 0.119", "N -1.587 -2.754 0.120", "N 1.587 -2.754 0.119", "N -3.178 0.002 0.120", "N -1.591 2.751 0.119", "Al 0.000 0.000 3.211", "N -1.590 0.918 2.674", "N 1.590 0.918 2.674", "N 0.000 -1.836 2.674"], "at_the_reference": ["Se 0.000 0.000 0.000", "Al -1.838 -1.061 0.821", "Al 0.000 2.122 0.821", "Al 1.838 -1.061 0.821", "Al 0.000 0.000 -2.345", "N 1.605 -0.926 -2.490", "N -1.605 -0.926 -2.490", "N 0.000 1.853 -2.490", "N 1.578 2.755 0.097", "N 3.175 -0.011 0.097", "N -1.597 -2.744 0.097", "N 1.597 -2.744 0.097", "N -3.175 -0.011 0.097", "N -1.578 2.755 0.097", "Al 0.000 0.000 3.191", "N 0.000 1.836 2.653", "N -1.590 -0.918 2.653", "N 1.590 -0.918 2.653"]}, "run_times": ["r²SCAN relaxation of the perfect crystal, in the DFT code (4 atoms): 10 s on 8 vCPUs (AMD EPYC).", "r²SCAN relaxation of a fault, with single points of it and of the perfect crystal, in the DFT code, 2 runs (22 to 38 atoms): 43 to 101 s each on 16 vCPUs (AMD EPYC).", "a search of a guest's sites and forms on the learned potential PET-MAD (264 atoms): 172 s on 16 vCPUs (Intel Xeon).", "r²SCAN runs of the wide cell without a guest, in the DFT code, 2 runs (264 atoms): 17 to 72 s each on 16 vCPUs (AMD EPYC, AMD EPYC 9R45).", "r²SCAN relaxation and single point of a guest at one site, in the DFT code, 6 runs (264 atoms): 247 to 907 s each on 16 vCPUs (AMD EPYC, AMD EPYC 9R45, Intel Xeon).", "HSE06 single points on r²SCAN's structures, in the DFT code (264 atoms): 53 s on one H100.", "PBEsol search for the perfect crystal's volume, in the DFT code (4 atoms): 4 s on 8 vCPUs (AMD EPYC).", "PBEsol single points on r²SCAN's structures, in the DFT code, 3 runs (264 atoms): 149 to 194 s each on 16 vCPUs (AMD EPYC 9755, Intel Xeon 6975P-C)."]}